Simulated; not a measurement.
{"material": "P6₃/mmc TaS₂(0001) on R-3m Bi₂Te₂S(0001)", "family": "metals on semiconductors and insulators", "design": {"substrate": "Bi2Te2S", "film": "TaS2", "fit": 1}, "method": "One abrupt interface between two stoichiometric slabs in vacuum, at 0 K, with the film strained to the substrate. Indices are on the axes of each space group's standard setting. Each crystal was relaxed beforehand in r²SCAN+rVV10 in VASP. The learned potential PET-MAD ranked its faces and endings, and with D3 chose the arrangement, and but for magnetic metals and some other magnets set the film's thinning and inner displacements and each slab's far face, which DFT holds as they are. r²SCAN+rVV10 in our DFT code (PAW, 480 eV, dipole correction) relaxed up to 6 Å on each side of the interface, and the same atoms of each slab alone, for up to three pairs of endings. The values are those of the pair with the highest work of separation less the cost of its two cuts, which is the potential's less what the bare slabs gain in DFT. Band edges are those of the unstrained bulk crystals in HSE06, plus any spin–orbit shift, lined up by the atoms' potentials in each slab's middle, and followed to the interface along any field there. The spin–orbit shifts of Bi₂Te₂S are HSE06's own, on that build. They're how far the whole zone's edges move, against the mean potential, when the coupling is turned on.", "check_against_measurements": {"summary": "The barriers were compared with published measurements on 249 pairs, whatever face was measured and with a pair's two barriers related by its measured gap, and were 0.45 eV off for electrons and 0.53 for holes (root mean square), with the largest misses on wide gaps. Their differences between two substrates under one metal beat predicting none, though for electrons only narrowly without the gaps of over 5 eV, but those between two metals on one substrate didn't: they were 0.44 eV off against 0.38, though 70% of those measured at 0.2 eV or more had the right sign. The works were compared with those of 62 pairs, mostly from liquid drops on ceramics or glass and then raised by 28% (the median by which the solid metals' calculated surface energies exceed their liquids' measured surface tensions), and were 0.76 J/m² too high on average, most of all on nitrides, SiC and diamond, and their differences were worse than predicting none (1.04 against 0.54 J/m²). The dipole is unchecked. Where two metals' barriers were calculated to differ by 0.65 eV or more, the measured difference was typically a third of that, so a ranking of metals is the calculation's, and may not hold in real contacts. The 25 electron barriers that were calculated at 0.6 eV or less, with 1.5 eV or more for holes, were 0.5 eV too low on average. About a fifth of the library was added after this comparison: most of its magnets, ordered alloys and semimetals, every crystal of over 24 atoms, and those with Pr, Nd or a noble gas. Eleven electron barriers with those metals, seven of them Cr's, were then 0.77 eV off, or 0.43 without Cr on BN, which was 2.2 eV too low. Three more were stopped unfinished.", "properties": {"electron barrier": {"bar": "missed, with an error in a change of substrate of 0.63 eV, against a bar of 0.40 and 1.31 for predicting no change", "least_change_taken_as_resolved": "0.65 eV"}, "hole barrier": {"bar": "missed, with an error in a change of substrate of 0.80 eV, against a bar of 0.40 and 1.71 for predicting no change", "least_change_taken_as_resolved": "0.8 eV"}}, "failed": {"a barrier's change between two metals on one substrate": "an error of 0.44 eV, against a bar of 0.40 and 0.38 for predicting no change", "work of separation": "an error in a change of 1.04 J/m², against a bar of 0.45 and 0.54 for predicting no change"}}, "known_limit": "Against measurements of liquid metals on crystals with a gap, this method's works of separation did worse than predicting no change. They are those of ideal, clean faces, and can be many times the measured ones, above all on diamond, SiC and nitrides. Our DFT code often warns that a k-mesh, which is shifted off Γ, lacks the crystal's symmetry. For 107 bulk crystals with that warning, the HSE06 gaps were within 0.1 eV of VASP's. Its effect on the slabs is untested.", "warnings": ["Nothing tests how far the two crystals would react in time, or whether this interface could be grown. Other faces, endings or oxygen contents can give very different values."], "caution": "Some of these results are doubtful; see the notes after them.", "substrate": {"formula": "Bi2Te2S", "space_group": "R-3m", "lattice_lengths_A": [4.259, 4.259, 30.581], "face": "(0001)", "cells_in_the_ending": 1, "outer_planes_before_relaxing": "Te, Bi at 1.8 Å", "on_the_relaxed_bare_face": "each element's outermost atom lies at a depth of 0.0 Å for Te, 1.8 Å for Bi and 3.5 Å for S", "hse06_gap_eV": 0.14, "r2scan_rvv10_gap_without_spin_orbit_coupling_eV": 0.61, "spin_orbit_coupling_included": true, "bare_ionisation_energy_eV": 5.33, "bare_electron_affinity_eV": 5.19}, "film": {"formula": "TaS2", "space_group": "P6_3/mmc", "lattice_lengths_A": [3.322, 3.322, 12.152], "face": "(0001)", "cells_in_the_ending": 1, "outer_planes_before_relaxing": "S, Ta at 1.6 Å", "on_the_relaxed_bare_face": "each element's outermost atom lies at a depth of 0.0 Å for S and 1.6 Å for Ta", "note": "The lattice lengths are the unstrained crystal's, and the bare levels the strained film's.", "bare_work_function_eV": 6.04}, "fit": "7 cells of TaS₂(0001) on 4 of Bi₂Te₂S(0001), with [1-540] along [1-210], in 62.8 Å² and 102 atoms; the film is strained by −3.1% and −3.1% in the plane and +2.5% along its normal", "values": {"electron_barrier_eV": 0.21, "hole_barrier_eV": -0.08, "work_of_separation_J_per_m2": 0.3, "shortest_distance_across_A": 3.46, "interface_dipole_eV": 0.63}, "standard_errors": {"electron_barrier_eV": 0.2, "hole_barrier_eV": 0.2, "interface_dipole_eV": 0.2}, "definitions": {"electron_barrier_eV": "The substrate's conduction edge less the Fermi level.", "hole_barrier_eV": "The Fermi level less the substrate's valence edge.", "work_of_separation_J_per_m2": "The energy to part the interface into two relaxed slabs, with the film still strained.", "shortest_distance_across_A": "The shortest distance between an atom of the substrate and one of the film.", "interface_dipole_eV": "How far joining raises the film's levels against the substrate's, from where a common vacuum level puts them.", "standard_errors": "Rough allowances for tied endings, a field in a slab, charge in r²SCAN's bands or a semimetal's gap on the k-mesh. They aren't statistical, and leave out the method's own error."}, "search": ["the learned potential PET-MAD, with D3's dispersion, relaxed 32 placings, and has a work of separation of 0.39 J/m² for this one", "Bi₂Te₂S ends, before relaxing and in one cell of its face, in Te, Bi at 1.8 Å", "TaS₂ ends, before relaxing and in one cell of its face, in S, Ta at 1.6 Å"], "other_endings": [], "bonding": "shortest distance across 3.46 Å (S–Te, the film's atom first); contacts within 1.17 times their covalent radii and 0.7 Å of both atoms' shortest: none", "structure": {"cell_A": [[8.518, 0.0, 0.0], [-4.259, 7.377, 0.0], [0.0, 0.0, 53.76]], "symbols": "Te Bi S Bi Te Te Bi S Bi Te Te Bi S Bi Te Te Bi S Bi Te Te Bi S Bi Te Te Bi S Bi Te Te Bi S Bi Te Te Bi S Bi Te Te Bi S Bi Te Te Bi S Bi Te Te Bi S Bi Te Te Bi S Bi Te S Ta S S Ta S S Ta S S Ta S S Ta S S Ta S S Ta S S Ta S S Ta S S Ta S S Ta S S Ta S S Ta S S Ta S", "substrate_atoms": 60, "positions_from_the_learned_potential_A": [[2.14, 3.69, 6.89], [2.13, 1.24, 8.67], [0.0, 2.46, 10.41], [2.13, 3.69, 12.13], [2.13, 1.23, 13.91], [-0.0, 2.46, 17.09], [0.0, 0.0, 18.87], [2.13, 1.23, 20.6], [-0.0, 2.46, 22.33], [0.0, 0.0, 24.1], [2.13, 1.23, 27.28], [0.0, 2.46, 29.06], [-4.25, 7.37, 30.76], [2.11, 1.22, 32.55], [-0.03, 2.47, 34.29], [4.27, 0.0, 6.89], [0.01, 4.92, 8.67], [-2.12, 6.15, 10.41], [-0.0, 7.38, 12.13], [0.0, 4.92, 13.91], [-2.13, 6.15, 17.09], [-2.13, 3.69, 18.87], [-0.0, 4.92, 20.6], [-2.13, 6.15, 22.33], [-2.13, 3.69, 24.1], [-0.0, 4.92, 27.28], [-2.13, 6.15, 29.06], [-2.13, 3.7, 30.75], [-0.01, 4.92, 32.54], [-2.15, 6.14, 34.31], [-2.12, 3.69, 6.89], [6.39, 1.24, 8.67], [4.26, 2.46, 10.41], [6.39, 3.69, 12.13], [6.39, 1.23, 13.91], [4.26, 2.46, 17.09], [4.26, 0.0, 18.87], [6.39, 1.23, 20.6], [4.26, 2.46, 22.33], [4.26, 0.0, 24.1], [6.39, 1.23, 27.28], [4.26, 2.46, 29.06], [4.25, 0.01, 30.76], [6.38, 1.23, 32.52], [4.28, 2.43, 34.3], [0.01, 0.0, 6.89], [4.26, 4.92, 8.67], [2.13, 6.15, 10.41], [4.26, 7.38, 12.13], [4.26, 4.92, 13.91], [2.13, 6.15, 17.09], [2.13, 3.69, 18.87], [4.26, 4.92, 20.6], [2.13, 6.15, 22.33], [2.13, 3.69, 24.1], [4.26, 4.92, 27.28], [2.13, 6.15, 29.06], [2.12, 3.68, 30.76], [4.26, 4.9, 32.55], [2.13, 6.16, 34.3], [-0.65, 5.47, 46.87], [0.57, 6.87, 45.28], [-0.65, 5.47, 43.7], [-1.24, 7.21, 40.71], [0.59, 6.87, 39.12], [-1.23, 7.24, 37.54], [1.17, 0.2, 46.87], [2.39, 1.6, 45.28], [1.18, 0.2, 43.7], [0.58, 1.95, 40.71], [2.41, 1.6, 39.15], [0.6, 1.94, 37.56], [4.82, 4.41, 46.87], [-2.48, 5.82, 45.28], [4.83, 4.41, 43.7], [4.24, 6.17, 40.7], [-2.46, 5.82, 39.11], [4.23, 6.17, 37.52], [-1.26, 2.3, 46.87], [-0.04, 3.71, 45.28], [-1.26, 2.31, 43.7], [-1.86, 4.06, 40.7], [-0.03, 3.71, 39.13], [-1.85, 4.06, 37.52], [2.39, 6.52, 46.87], [7.87, 0.55, 45.28], [2.39, 6.52, 43.7], [6.06, 0.9, 40.7], [7.88, 0.54, 39.12], [6.06, 0.9, 37.52], [1.78, 3.36, 46.87], [3.0, 4.76, 45.28], [1.78, 3.36, 43.7], [1.19, 5.12, 40.71], [3.01, 4.77, 39.13], [1.18, 5.1, 37.54], [4.22, 1.25, 46.87], [5.43, 2.66, 45.28], [4.22, 1.25, 43.7], [3.63, 3.01, 40.71], [5.45, 2.65, 39.12], [3.61, 3.02, 37.56]], "relaxed_positions_A": [[2.14, 3.69, 6.89], [2.13, 1.24, 8.67], [0.0, 2.46, 10.41], [2.13, 3.69, 12.13], [2.13, 1.23, 13.91], [0.0, 2.46, 17.09], [0.0, 0.0, 18.87], [2.13, 1.23, 20.6], [0.0, 2.46, 22.33], [0.0, 0.0, 24.1], [2.13, 1.23, 27.28], [0.0, 2.46, 29.06], [-4.25, 7.37, 30.78], [2.12, 1.22, 32.53], [-0.03, 2.48, 34.29], [4.27, 0.0, 6.89], [0.01, 4.92, 8.67], [-2.12, 6.15, 10.41], [0.0, 7.38, 12.13], [0.0, 4.92, 13.91], [-2.13, 6.15, 17.09], [-2.13, 3.69, 18.87], [0.0, 4.92, 20.6], [-2.13, 6.15, 22.33], [-2.13, 3.69, 24.1], [0.0, 4.92, 27.28], [-2.13, 6.15, 29.06], [-2.13, 3.7, 30.78], [-0.01, 4.93, 32.53], [-2.15, 6.14, 34.3], [-2.12, 3.69, 6.89], [6.39, 1.24, 8.67], [4.26, 2.46, 10.41], [6.39, 3.69, 12.13], [6.39, 1.23, 13.91], [4.26, 2.46, 17.09], [4.26, 0.0, 18.87], [6.39, 1.23, 20.6], [4.26, 2.46, 22.33], [4.26, 0.0, 24.1], [6.39, 1.23, 27.28], [4.26, 2.46, 29.06], [4.24, 0.01, 30.78], [6.39, 1.23, 32.51], [4.27, 2.44, 34.29], [0.01, 0.0, 6.89], [4.26, 4.92, 8.67], [2.13, 6.15, 10.41], [4.26, 7.38, 12.13], [4.26, 4.92, 13.91], [2.13, 6.15, 17.09], [2.13, 3.69, 18.87], [4.26, 4.92, 20.6], [2.13, 6.15, 22.33], [2.13, 3.69, 24.1], [4.26, 4.92, 27.28], [2.13, 6.15, 29.06], [2.11, 3.69, 30.79], [4.26, 4.92, 32.53], [2.13, 6.16, 34.3], [-0.62, 5.49, 46.9], [0.6, 6.9, 45.31], [-0.62, 5.49, 43.73], [-1.23, 7.19, 40.79], [0.64, 6.91, 39.19], [-1.23, 7.21, 37.6], [1.2, 0.22, 46.9], [2.42, 1.63, 45.31], [1.21, 0.22, 43.73], [0.6, 1.95, 40.77], [2.47, 1.56, 39.21], [0.61, 1.95, 37.65], [4.86, 4.44, 46.9], [-2.45, 5.84, 45.31], [4.86, 4.44, 43.73], [4.25, 6.17, 40.79], [-2.46, 5.82, 39.19], [4.24, 6.17, 37.58], [-1.23, 2.33, 46.9], [-0.01, 3.74, 45.31], [-1.23, 2.33, 43.73], [-1.86, 4.06, 40.78], [-0.06, 3.69, 39.2], [-1.86, 4.05, 37.59], [2.42, 6.54, 46.9], [7.9, 0.57, 45.31], [2.42, 6.55, 43.73], [6.07, 0.9, 40.8], [7.89, 0.5, 39.19], [6.07, 0.91, 37.57], [1.81, 3.38, 46.9], [3.03, 4.79, 45.31], [1.82, 3.38, 43.73], [1.18, 5.11, 40.78], [2.98, 4.82, 39.2], [1.17, 5.1, 37.61], [4.25, 1.28, 46.9], [5.46, 2.68, 45.31], [4.25, 1.28, 43.73], [3.63, 3.04, 40.78], [5.44, 2.61, 39.19], [3.62, 3.04, 37.64]], "largest_force_eV_per_A": 0.072}, "notes_on_the_results": {"warnings": ["Spin–orbit coupling may close or invert Bi₂Te₂S's gap, so its edges may be out by a few tenths of an eV.", "The Fermi level has reached r²SCAN's own valence band, whose carriers hold it back, so the barriers are less sure. The edges are read just behind the relaxed atoms.", "A negative barrier's size isn't reliable, since the edges were corrected after the charge had settled, and the k-mesh misses the band's extremum. It means that there is little or no barrier, and that the other is about the gap.", "The comparison with measurements had no search of the whole zone, and took every spin–orbit shift from r²SCAN, so it doesn't test how the edges of Bi₂Te₂S are found here."]}, "run_times": ["structure search with the learned potential PET-MAD and D3 (102 atoms): 113 s on 16 vCPUs (AMD EPYC).", "r²SCAN+rVV10 potentials and edges of a bulk crystal in our DFT code (5 atoms): 14 s on 16 vCPUs (AMD EPYC).", "HSE06 band edges of a bulk crystal in our DFT code (5 atoms): 16 s on 16 vCPUs (AMD EPYC).", "r²SCAN+rVV10 relaxation of a slab in our DFT code, 3 runs (42 to 102 atoms): 22 to 323 s each on 16 vCPUs (AMD EPYC).", "r²SCAN+rVV10 single point of a slab in our DFT code, 3 runs (42 to 102 atoms): 26 to 192 s each on 16 vCPUs (AMD EPYC).", "HSE06 band edges of Bi₂Te₂S, at listed points and over the zone, in our DFT code (5 atoms): 21 s on 16 vCPUs (Intel Xeon).", "HSE06 band edges of Bi₂Te₂S over the zone, without and with spin–orbit coupling, each started from r²SCAN, in our DFT code (5 atoms): 418 s on 16 vCPUs (Intel Xeon)."]}